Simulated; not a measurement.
{"formula": "CuZnCr4S8", "space_group": "F-43m", "property": "magnetic ground state among collinear orders", "method": {"name": "r²SCAN", "program": "dft", "known_error": "On metals of V to Ni other than oxides and halides in our tests, it told rightly whether a magnet has a net moment or is an antiferromagnet in 82 of 96, made strong magnets' net moments 14% too large on average, and gave moments to 13 of 22 that have no magnetic order. Its competing phases and elements may have used one too. Put on one zero, their energies agreed within 0.13 meV per atom in nine of ten, but about one magnetic run in fifty ended in another state."}, "notes": ["The moments are spins alone, and a site's is that within a sphere whose radius is about 0.4 of its atom's shortest bond.", "A label such as S1 counts that element's sites, in the structure's order.", "The polarisation is averaged over about 0.1 eV.", "Moments that are too large can reverse the polarisation's sign, as they do in iron.", "In our tests r²SCAN made most magnetic metals' net moments too large, a few by over half. A weak moment can be several times too large, and even a large one may not be real.", "Without a U, r²SCAN can turn an insulating sulfide or selenide with moments into a metal, as r²SCAN did GaV₄S₈ in our tests, though most such metals had no gap in HSE06 either."], "caution": "Some of these results are doubtful; see the notes after them.", "values": {"magnetic_order": "ferromagnetic", "kind_of_order_is_decided_in_this_method": true, "net_moment_μB_per_formula_unit": 11.0, "magnetisation_T": 0.53, "site_moments_μB": {"Cu": -0.2, "Cr": 2.73, "S1": -0.1, "S2": -0.12}, "spin_polarisation_at_fermi_level_percent": 95, "list_of_orders": [{"order": "parallel spins", "energy_meV_per_magnetic_atom": 0}, {"order": "spins opposed in half of the Cr–Cr pairs at 3.47 Å, none at 3.55 Å and half at 6.08 Å", "energy_meV_per_magnetic_atom": 20}, {"order": "spins opposed in 2/3 of the Cr–Cr pairs at 3.47 Å, none at 3.55 Å and 2/3 at 6.08 Å", "energy_meV_per_magnetic_atom": 24}, {"order": "spins opposed in none of the Cr–Cr pairs at 3.47 Å, 2/3 at 3.55 Å and 2/3 at 6.08 Å", "energy_meV_per_magnetic_atom": 30}]}, "structure": {"cell": {"a": 9.923}, "sites": [["Cu", "4a", 0, 0, 0], ["Zn", "4c", 0.25, 0.25, 0.25], ["Cr", "16e", 0.6265, 0.6265, 0.6265], ["S", "16e", 0.3845, 0.3845, 0.3845], ["S", "16e", 0.8675, 0.8675, 0.8675]], "relaxed_in": "r²SCAN", "starting_structure": "a guess, made by putting other elements into another crystal's structure, and relaxing or resizing it with learned potentials"}, "ground_state": {"method": "r²SCAN", "program": "dft", "energy_above_hull_meV_per_atom": 9}, "notes_on_the_results": {"notes": ["By their coarse meshes of k-points, the list's energies can be several meV off.", "This is the lowest state found from seven collinear starts. The list's distances and energies, per Cr, are from rougher runs with fewer k-points, on the structure relaxed from parallel spins. With the two compared states relaxed and with the full k-points, the best other state lies 14.2 meV per Cr higher. The list leaves out further states, from +44 up.", "The ground state's Fermi level lies about 0.2 eV below a gap of about 0.7 eV, with 1 hole between them for every 14 atoms. The minority spin has a gap of 0.91 eV, with the Fermi level within 0.05 eV of its lower edge."]}}